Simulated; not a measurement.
{"reaction": "Rh(CH2CHCHCH2)Cp + PH3 → Rh(CH2CHCHCH2)(PH2) + CpH", "what": "Protolysis in the gas: the PH2 of PH3 takes the place of Cp on Rh, and that leaves with its H.", "abbreviations": {"CpH": "cyclopentadiene, C5H6", "Cp": "cyclopentadienyl, C5H5", "CH2CHCHCH2": "butadiene"}, "about": "One reaction of two uncharged molecules in the gas. The first is a precursor for atomic layer or chemical vapour deposition, a fragment of one or the product of its earlier exchanges, and the other a co-reactant, etchant, by-product or radical that it may meet. Such reactions run where doses overlap, and are only analogues of those on a surface. The reaction was listed by rule, so the same pair may react faster in another way, and its molecules may never have been made. Each is taken as a monomer, though some, such as BH3 and many of Al's, dimerise. Formulas show which atoms are joined, and no multiple bonds.", "method": {"program": "PySCF 2.15.1, in Gaussian basis sets with density fitting. Elements beyond Kr have scalar-relativistic core potentials, and lighter ones no relativity.", "search": "The learned potential OrbMol-v2 searched each molecule's shapes, conformers and spins. It sought the path from random guesses with the bonds half made, and by drawing the free molecules together, and followed each saddle down on both sides. Isomers of one complex are taken to interconvert freely.", "structures": "The lowest few forms of each molecule and the lowest path's saddles were relaxed in ωB97X-D3(BJ), in def2-TZVP with def2-SVP on C and H. So were that path's intermediates, and the reactants' complex and the deepest one where the potential binds them by over 34 kJ/mol, in one whole spin. That functional also gave the harmonic vibrations (by finite differences), the dipoles, the Mayer bond orders and the Hirshfeld charges, whose free atoms are spherical, spin-restricted Hartree–Fock ones.", "energies": "Single points on those structures in def2-TZVPD, with no counterpoise correction. ωB97M-V is the main method, and each molecule has the spin that is lowest in it. Open shells are unrestricted, and so is a singlet saddle, pair's complex or molecule with a partly filled d shell, where ωB97X-D3(BJ) finds that lower. Those states were tested for stability only in that functional, from which the others start. The d⁰ molecules of Cr, Ru and Os were tested too, unless a doubt says otherwise, but are taken as open shells only where all four functionals prefer that by 8 kJ/mol or more, since exact exchange favours it. Other singlet molecules are restricted and untested. r²SCAN has no exact exchange, and usually puts barriers too low. Spin–orbit coupling is left out, but for the levels of free O, OH and halogen atoms, which are from separate first-order PBE0 runs in our DFT code.", "CCSD(T)": "On restricted Hartree–Fock orbitals with a frozen core, in def2-TZVPP, plus MP2's change on going to def2-QZVPP. It isn't extrapolated to a complete basis. Transition metals' outer s and p shells, and the d shells of Ga to Br and In to I, are correlated in these valence bases with no counterpoise correction, which overbinds their saddles and complexes (by up to 26 kJ/mol, or 39%, in a few tests in MP2).", "thermal_terms": "Ideal gases at 1 bar, of rigid rotors with unscaled harmonic vibrations, each in one conformer. The entropy of modes under about 100 cm⁻¹ is damped by Grimme's formula. All the methods share these terms.", "rates": "Transition-state theory from the free reactants over each saddle, with Eckart's tunnelling. That is in series with their meeting, as hard spheres 5 Å across, and with the products' parting, by detailed balance with such a meeting (or for a single product, with its falling apart at kT/h). They're forward rates, in the limit of high pressure, with any complex in a steady state. An error of 10 kJ/mol changes one eightfold at 300 °C. The shared entropies' error can be tenfold too, and isn't in the spread."}, "known_errors": ["Against measurements on small molecules, ωB97M-V missed three of our five marks. Its reaction enthalpies are off by 7 kJ/mol on average (8%) in 27 cases with no transition metal, which passed, and by 20 (24%) in 14 with one, which missed. Its 16 rates of abstraction are off threefold on average, which passed. Its 12 other rates are off twentyfold, and their changes between like cases by 106%, which missed. The worst are its only two of transition metals: Ti(NMe2)4 with NH3 is ten million times too slow, for no known reason, and Fe(CO)4 with H2, which changes spin, 20,000 times too fast. Its 20 activation energies are off by 7 kJ/mol (42%), which missed. In that order CCSD(T), which lacks that Ti case, is off by 6%, 16%, elevenfold, eightfold and 21%. Four more cases have no calculated rate. Nearly all the rates are of silanes and germanes, and none is of Mo, W, Ru, Rh or Ir, nor of an exchange between centres, a silylation, an addition to an oxo or a transfer of O.", "In 47 random cases with a rate, most of them small, a separate search from other random starts gave one over ten times higher in 1 (2%), by 300,000 times, and over ten times lower in 2.", "DFT refines only the potential's lowest saddle for a stage, unless that fails. "], "molecules": {"Rh(CH2CHCHCH2)Cp": {"spin": "singlet", "reacting_bonds": ["Rh–C 2.20 Å, order 0.41; summed over that group's 5 donor atoms, 1.89"], "charges_e": ["Rh +0.34"], "dipole_D": 0.78, "symmetry_number": 1}, "PH3": {"spin": "singlet", "reacting_bonds": ["H–P 1.42 Å, order 0.98"], "dipole_D": 0.72, "symmetry_number": 3}, "Rh(CH2CHCHCH2)(PH2)": {"spin": "singlet", "reacting_bonds": ["Rh–P 2.22 Å, order 1.13"], "charges_e": ["Rh +0.23"], "dipole_D": 2.95, "symmetry_number": 1}, "CpH": {"spin": "singlet", "reacting_bonds": ["H–C 1.11 Å, order 0.92"], "dipole_D": 0.49, "symmetry_number": 2}}, "reaction_enthalpy_at_298_K_kJ_mol": {"ωB97M-V": 178.0, "PW6B95-D3(BJ)": 172.6, "PBE0-D3(BJ)": 164.9, "r²SCAN-D4": 163.1, "CCSD(T)": 185.9, "range": "22.8 kJ/mol, 13% of their mean size", "signs": "agree"}, "of_which_zero_point_kJ_mol": 3.0, "reaction_entropy_at_298_K_J_mol_K": 43.1, "ωB97M-V_reaction_free_energy_at_1_bar_kJ_mol": {"100 °C": 161.8, "200 °C": 157.4, "300 °C": 152.9, "400 °C": 148.4}, "paths": [{"whole_spin": "singlet", "tries": 192, "path": "The lowest found. A lower one may exist.", "stages": [{"saddle_between": "the reactants' complex and the products' complex, by descents on the potential, whose saddle is like this one", "imaginary_mode_cm-1": "1223i", "enthalpy_over_the_free_reactants_at_298_K_kJ_mol": {"ωB97M-V": 134.3, "PW6B95-D3(BJ)": 125.2, "PBE0-D3(BJ)": 99.0, "r²SCAN-D4": 89.7, "range": "44.6 kJ/mol, 40% of their mean size", "signs": "agree"}, "of_which_zero_point_kJ_mol": -2.9, "entropy_at_298_K_J_mol_K": -151.4, "parting": ["Rh–C 2.25 Å, order 0.42; summed over that group's 5 donor atoms, 0.78", "H–P 1.71 Å, order 0.46"], "forming": ["Rh–P 2.25 Å, order 0.86", "H–C 1.37 Å, order 0.46"], "charge_on_the_first_reactants_atoms_e": 0.01, "structure_Å": "Rh 0.00 0.00 0.00; C -1.23 -1.82 -0.58; H -1.77 -1.88 -1.52; H -0.49 -2.59 -0.40; C -1.81 -1.09 0.47; H -2.77 -0.58 0.32; C -1.04 -0.74 1.63; H -1.47 -0.06 2.37; C 0.32 -1.17 1.70; H 0.60 -2.18 1.35; H 0.93 -0.80 2.52; C 1.66 0.95 -1.99; H 2.60 0.40 -2.01; C 0.38 0.39 -2.18; H 0.20 -0.62 -2.57; C -0.57 1.49 -2.23; H -1.65 1.38 -2.38; C 0.12 2.68 -2.14; H -0.32 3.68 -2.13; C 1.52 2.39 -1.90; H 2.34 3.08 -2.13; P 1.17 1.70 0.91; H 2.48 1.32 1.27; H 0.75 2.09 2.21; H 1.45 2.56 -0.54"}], "lowest_complexes_found": [{"what": "the products' complex", "enthalpy_over_the_free_reactants_at_298_K_kJ_mol": {"ωB97M-V": 35.5, "PW6B95-D3(BJ)": 35.4, "PBE0-D3(BJ)": 18.6, "r²SCAN-D4": 15.4, "range": "20.1 kJ/mol, 77% of their mean size", "signs": "agree"}, "entropy_at_298_K_J_mol_K": -165.5, "parting": ["Rh–C 2.14 Å, order 0.48; summed over that group's 5 donor atoms, 2.17", "H–P 2.55 Å, order 0.00"], "forming": ["Rh–P 2.39 Å, order 0.81", "H–C 1.10 Å, order 0.95"], "charge_on_the_first_reactants_atoms_e": 0.19}]}], "rates": {"°C": [100, 200, 300, 400], "log10_rate_constant_cm3_per_molecule_and_s": {"ωB97M-V": [-33.2, -29.0, -26.3, -24.3], "PW6B95-D3(BJ)": [-32.0, -28.0, -25.4, -23.6], "PBE0-D3(BJ)": [-30.3, -25.6, -23.1, -21.6], "r²SCAN-D4": [-30.1, -25.2, -22.4, -20.9], "range": [3.1, 3.8, 3.9, 3.4]}, "ωB97M-V_log10_chance_per_collision": [-23.8, -19.7, -17.0, -15.1], "ωB97M-V_limited_at_300_°C_by": "a saddle", "ωB97M-V_tunnelling_factor_at_the_highest_saddle": [1.0, 1.0, 1.0, 1.0]}, "run_times": ["search over shapes, conformers and spins, with the learned potential OrbMol-v2, 4 runs (4 to 21 atoms): 14 to 123 s each on 4 vCPUs (AMD EPYC, Intel Xeon).", "ωB97X-D3(BJ) relaxations and vibrations, and single points in four functionals, in PySCF, 2 runs (14 to 21 atoms): 1,004 to 1,569 s each on 8 vCPUs (AMD EPYC).", "ωB97X-D3(BJ) relaxations and vibrations, and single points in four functionals, in PySCF, 2 runs (4 to 11 atoms): 21 to 154 s each on 4 vCPUs (AMD EPYC).", "search for a reaction's path, with the learned potential OrbMol-v2, 2 runs (25 atoms): 1,754 to 1,782 s each on 16 vCPUs (AMD EPYC).", "ωB97X-D3(BJ) saddle search and vibrations, and single points in four functionals, in PySCF (25 atoms): 4,949 s on 8 vCPUs (AMD EPYC).", "ωB97X-D3(BJ) relaxation of a complex, its vibrations, and single points in four functionals, in PySCF (25 atoms): 4,200 s on 8 vCPUs (Intel Xeon).", "CCSD(T) in a triple-zeta basis, and MP2 in that and a quadruple-zeta one, in PySCF (21 atoms): 12,589 s on 32 vCPUs (AMD EPYC).", "CCSD(T) in a triple-zeta basis, and MP2 in that and a quadruple-zeta one, in PySCF (4 atoms): 7 s on 4 vCPUs (AMD EPYC).", "CCSD(T) in a triple-zeta basis, and MP2 in that and a quadruple-zeta one, in PySCF (14 atoms): 3,410 s on 16 vCPUs (AMD EPYC).", "CCSD(T) in a triple-zeta basis, and MP2 in that and a quadruple-zeta one, in PySCF (11 atoms): 295 s on 8 vCPUs (AMD EPYC)."]}